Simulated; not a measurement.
{"material": "P3₁21 Se(10-10) on P4/nmm BiOF(001)", "family": "junctions of semiconductors and insulators", "design": {"substrate": "BiOF", "film": "Se", "fit": 1}, "method": "One abrupt interface between two stoichiometric slabs in vacuum, at 0 K, with the film strained to the substrate. Indices are on the axes of each space group's standard setting. Each crystal was relaxed beforehand in r²SCAN+rVV10 in VASP. The learned potential PET-MAD ranked its faces and endings, and with D3 chose the arrangement, and but for magnetic metals and some other magnets set the film's thinning and inner displacements and each slab's far face, which DFT holds as they are. r²SCAN+rVV10 in our DFT code (PAW, 480 eV, dipole correction) relaxed up to 6 Å on each side of the interface, and the same atoms of each slab alone, for up to three pairs of endings. The values are those of the pair with the highest work of separation less the cost of its two cuts, which is the potential's less what the bare slabs gain in DFT. Band edges are those of the unstrained bulk crystals in HSE06, plus any spin–orbit shift, lined up by the atoms' potentials in each slab's middle, and followed to the interface along any field there. The spin–orbit shifts of BiOF are HSE06's own, on that build. They're how far the whole zone's edges move, against the mean potential, when the coupling is turned on. The spin–orbit shifts of Se are from r²SCAN in VASP.", "check_against_measurements": {"summary": "The valence offsets were compared with published measurements on 103 pairs, whatever face was measured, and the conduction offsets on 40, many of them derived from measured gaps. They were 0.91 and 0.93 eV off (root mean square). Half of the valence offsets were within 0.38 eV, but 19 missed by over 1 eV, and the worst by 3.9 eV. Sorted afterwards, those with a face that is said to be made neutral by a partly filled plane, or with a warning of a field, did no better than predicting no change, and those with a gap of over 6 eV were about 1.2 eV off. The work and the dipole are unchecked. About a fifth of the library was added after this comparison: most of its magnets, ordered alloys and semimetals, every crystal of over 24 atoms, and those with Pr, Nd or a noble gas.", "properties": {"valence offset": {"bar": "missed, with a mean error in a change of 0.92 eV, against a bar of 0.35 and 1.76 for predicting no change", "least_change_taken_as_resolved": "0.95 eV"}, "conduction offset": {"bar": "missed, with a mean error in a change of 0.70 eV, against a bar of 0.35 and 1.42 for predicting no change", "least_change_taken_as_resolved": "0.95 eV"}}}, "warnings": ["Nothing tests how far the two crystals would react in time, or whether this interface could be grown. Other faces, endings or oxygen contents can give very different values."], "caution": "Some of these results are doubtful; see the notes after them.", "substrate": {"formula": "BiOF", "space_group": "P4/nmm", "lattice_lengths_A": [3.729, 3.729, 6.179], "face": "(001)", "cells_in_the_ending": 1, "outer_planes_before_relaxing": "F, Bi at 0.8 Å, O₂ at 2.1 Å", "on_the_relaxed_bare_face": "each element's outermost atom lies at a depth of 0.0 Å for F, 0.8 Å for Bi and 2.1 Å for O", "hse06_gap_eV": 4.09, "r2scan_rvv10_gap_without_spin_orbit_coupling_eV": 3.78, "spin_orbit_coupling_included": true, "bare_ionisation_energy_eV": 7.5, "bare_electron_affinity_eV": 3.42}, "film": {"formula": "Se", "space_group": "P3_121", "lattice_lengths_A": [4.312, 4.312, 5.031], "face": "(10-10)", "cells_in_the_ending": 1, "outer_planes_before_relaxing": "Se, Se at 0.9 Å, Se at 1.7 Å", "note": "The lattice lengths are the unstrained crystal's, and the bare levels the strained film's.", "hse06_gap_eV": 1.58, "r2scan_rvv10_gap_without_spin_orbit_coupling_eV": 1.09, "spin_orbit_coupling_included": true, "bare_ionisation_energy_eV": 5.48, "bare_electron_affinity_eV": 3.91}, "fit": "5 cells of Se(10-10) on 8 of BiOF(001), with [0001] along [110], in 111.2 Å² and 234 atoms; the film is strained by +4.8% and −2.2% in the plane and −2.3% along its normal", "values": {"valence_offset_eV": 1.86, "conduction_offset_eV": -0.65, "work_of_separation_J_per_m2": 0.3, "shortest_distance_across_A": 2.83, "interface_dipole_eV": -0.16, "alignment": "straddling (type I), with the lower conduction edge in Se and the higher valence edge in Se"}, "standard_errors": {}, "definitions": {"valence_offset_eV": "The film's valence edge less the substrate's.", "conduction_offset_eV": "The film's conduction edge less the substrate's.", "work_of_separation_J_per_m2": "The energy to part the interface into two relaxed slabs, with the film still strained.", "shortest_distance_across_A": "The shortest distance between an atom of the substrate and one of the film.", "interface_dipole_eV": "How far joining raises the film's levels against the substrate's, from where a common vacuum level puts them."}, "search": ["the learned potential PET-MAD, with D3's dispersion, relaxed 32 placings, and has a work of separation of 0.31 J/m² for this one", "BiOF ends, before relaxing and in one cell of its face, in F, Bi at 0.8 Å, O₂ at 2.1 Å", "Se ends, before relaxing and in one cell of its face, in Se, Se at 0.9 Å, Se at 1.7 Å", "Se is chiral, and the search may have laid it in either hand"], "other_endings": [], "bonding": "shortest distance across 2.83 Å (Se–F, the film's atom first); contacts within 1.17 times their covalent radii and 0.7 Å of both atoms' shortest: none", "structure": {"cell_A": [[3.729, 3.729, 0.0], [-14.916, 14.916, 0.0], [0.0, 0.0, 53.76]], "symbols": "F Bi O O Bi F F Bi O O Bi F F Bi O O Bi F F Bi O O Bi F F Bi O O Bi F F Bi O O Bi F F Bi O O Bi F F Bi O O Bi F F Bi O O Bi F F Bi O O Bi F F Bi O O Bi F F Bi O O Bi F F Bi O O Bi F F Bi O O Bi F F Bi O O Bi F F Bi O O Bi F F Bi O O Bi F F Bi O O Bi F F Bi O O Bi F F Bi O O Bi F F Bi O O Bi F F Bi O O Bi F F Bi O O Bi F F Bi O O Bi F Se Se Se Se Se Se Se Se Se Se Se Se Se Se Se Se Se Se Se Se Se Se Se Se Se Se Se Se Se Se Se Se Se Se Se Se Se Se Se Se Se Se Se Se Se Se Se Se Se Se Se Se Se Se Se Se Se Se Se Se Se Se Se Se Se Se Se Se Se Se Se Se Se Se Se Se Se Se Se Se Se Se Se Se Se Se Se Se Se Se", "substrate_atoms": 144, "positions_from_the_learned_potential_A": [[-9.19, 11.36, 7.33], [-11.29, 12.93, 8.16], [-7.47, 14.89, 9.46], [-9.34, 13.03, 9.47], [-9.37, 11.13, 10.75], [-11.14, 13.12, 11.63], [-9.32, 11.19, 13.51], [-11.19, 13.05, 14.36], [-11.19, 11.19, 15.65], [-9.32, 13.05, 15.65], [-9.32, 11.19, 16.95], [-11.19, 13.05, 17.8], [-9.27, 11.37, 19.68], [-11.11, 13.07, 20.56], [-11.18, 11.19, 21.84], [-9.32, 13.06, 21.87], [-9.36, 11.11, 23.14], [-11.45, 12.98, 23.92], [-9.19, 15.09, 7.33], [-11.29, 16.66, 8.16], [-11.2, 14.89, 9.46], [-9.34, 16.76, 9.47], [-9.37, 14.86, 10.75], [-11.14, 16.85, 11.63], [-9.32, 14.92, 13.51], [-11.19, 16.78, 14.36], [-11.19, 14.92, 15.65], [-13.05, 13.05, 15.65], [-9.32, 14.92, 16.95], [-11.19, 16.78, 17.8], [-9.33, 14.73, 19.68], [-11.28, 16.77, 20.56], [-11.18, 14.92, 21.87], [-13.05, 13.06, 21.8], [-9.31, 15.03, 23.17], [-10.83, 16.78, 23.99], [-5.46, 7.63, 7.33], [-7.56, 9.2, 8.16], [-3.74, 11.16, 9.46], [-5.61, 9.3, 9.47], [-5.64, 7.4, 10.75], [-7.41, 9.4, 11.63], [-5.59, 7.46, 13.51], [-7.46, 9.32, 14.36], [-7.46, 7.46, 15.65], [-5.59, 9.32, 15.65], [-5.59, 7.46, 16.95], [-7.46, 9.32, 17.8], [-5.56, 7.66, 19.69], [-7.39, 9.35, 20.58], [-3.74, 11.19, 21.86], [-5.6, 9.33, 21.89], [-5.62, 7.37, 23.16], [-7.73, 9.23, 23.95], [-5.46, 11.36, 7.33], [-7.56, 12.93, 8.16], [-7.47, 11.16, 9.46], [-5.61, 13.03, 9.47], [-5.64, 11.13, 10.75], [-7.41, 13.12, 11.63], [-5.59, 11.19, 13.51], [-7.46, 13.05, 14.36], [-7.46, 11.19, 15.65], [-5.59, 13.05, 15.65], [-5.59, 11.19, 16.95], [-7.46, 13.05, 17.8], [-5.6, 10.99, 19.68], [-7.55, 13.04, 20.55], [-7.46, 11.2, 21.87], [-9.33, 9.33, 21.82], [-5.58, 11.31, 23.18], [-7.14, 13.15, 23.99], [-1.73, 3.9, 7.33], [-3.83, 5.47, 8.16], [-0.02, 7.44, 9.46], [-1.88, 5.58, 9.47], [-1.91, 3.67, 10.75], [-3.68, 5.67, 11.63], [-1.86, 3.73, 13.51], [-3.73, 5.59, 14.36], [-3.73, 3.73, 15.65], [-1.86, 5.59, 15.65], [-1.86, 3.73, 16.95], [-3.73, 5.59, 17.8], [-1.84, 3.93, 19.69], [-3.65, 5.61, 20.58], [-0.01, 7.46, 21.88], [-1.87, 5.59, 21.91], [-1.88, 3.63, 23.16], [-4.06, 5.55, 23.99], [-1.73, 7.63, 7.33], [-3.83, 9.2, 8.16], [-3.74, 7.44, 9.46], [-1.88, 9.3, 9.47], [-1.91, 7.4, 10.75], [-3.68, 9.4, 11.63], [-1.86, 7.46, 13.51], [-3.73, 9.32, 14.36], [-3.73, 7.46, 15.65], [-5.59, 5.59, 15.65], [-1.86, 7.46, 16.95], [-3.73, 9.32, 17.8], [-1.87, 7.25, 19.69], [-3.83, 9.32, 20.56], [-3.73, 7.47, 21.87], [-5.59, 5.6, 21.8], [-1.87, 7.59, 23.17], [-3.41, 9.38, 23.95], [-12.91, 15.09, 7.33], [-0.1, 1.75, 8.16], [-11.2, 18.62, 9.46], [1.84, 1.85, 9.47], [-13.1, 14.86, 10.75], [0.05, 1.94, 11.63], [-13.05, 14.92, 13.51], [0.0, 1.86, 14.36], [0.0, 0.0, 15.65], [1.86, 1.86, 15.65], [-13.05, 14.92, 16.95], [0.0, 1.86, 17.8], [-13.01, 15.1, 19.68], [0.07, 1.88, 20.57], [-14.91, 14.92, 21.86], [-13.05, 16.77, 21.88], [-13.07, 14.83, 23.15], [-0.33, 1.81, 23.97], [2.0, 3.9, 7.33], [-0.1, 5.47, 8.16], [-0.02, 3.71, 9.46], [1.84, 5.58, 9.47], [1.82, 3.67, 10.75], [0.05, 5.67, 11.63], [1.86, 3.73, 13.51], [0.0, 5.59, 14.36], [0.0, 3.73, 15.65], [1.86, 5.59, 15.65], [1.86, 3.73, 16.95], [0.0, 5.59, 17.8], [1.86, 3.53, 19.69], [-0.1, 5.59, 20.57], [-0.01, 3.73, 21.87], [-1.86, 1.87, 21.81], [1.87, 3.85, 23.17], [0.35, 5.54, 23.97], [-8.52, 14.31, 46.43], [-10.03, 10.87, 45.68], [-9.78, 13.1, 44.78], [-6.99, 12.87, 42.68], [-11.47, 12.38, 41.85], [-8.22, 11.64, 41.03], [-8.47, 14.37, 39.05], [-9.98, 10.88, 38.21], [-9.71, 13.13, 37.38], [-6.98, 12.88, 35.41], [-11.47, 12.38, 34.56], [-8.22, 11.64, 33.73], [-8.47, 14.37, 31.76], [-9.97, 10.89, 30.88], [-9.73, 13.15, 30.11], [-7.02, 12.85, 28.02], [-11.31, 12.34, 27.17], [-8.07, 11.44, 26.39], [-11.5, 17.29, 46.43], [-13.01, 13.86, 45.68], [-12.76, 16.08, 44.78], [-9.97, 15.85, 42.68], [-14.45, 15.36, 41.85], [-11.2, 14.62, 41.03], [-11.46, 17.35, 39.05], [-12.96, 13.87, 38.21], [-12.69, 16.11, 37.38], [-9.96, 15.86, 35.41], [-14.45, 15.36, 34.56], [-11.2, 14.62, 33.73], [-11.46, 17.35, 31.76], [-12.94, 13.88, 30.9], [-12.67, 16.11, 30.09], [-9.86, 15.91, 27.97], [-14.31, 15.44, 27.05], [-10.97, 14.55, 26.34], [0.43, 5.36, 46.43], [-1.08, 1.93, 45.68], [-0.83, 4.15, 44.78], [1.96, 3.92, 42.68], [-2.52, 3.43, 41.85], [0.73, 2.69, 41.03], [0.48, 5.42, 39.05], [-1.03, 1.94, 38.21], [-0.76, 4.18, 37.38], [1.97, 3.93, 35.41], [-2.52, 3.43, 34.56], [0.73, 2.69, 33.73], [0.48, 5.42, 31.76], [-1.0, 1.93, 30.92], [-0.72, 4.16, 30.1], [2.11, 4.01, 27.96], [-2.49, 3.58, 27.04], [0.85, 2.81, 26.36], [-2.55, 8.35, 46.43], [-4.06, 4.91, 45.68], [-3.82, 7.13, 44.78], [-1.02, 6.9, 42.68], [-5.5, 6.41, 41.85], [-2.25, 5.67, 41.03], [-2.51, 8.4, 39.05], [-4.01, 4.92, 38.21], [-3.74, 7.16, 37.38], [-1.01, 6.91, 35.41], [-5.5, 6.41, 34.56], [-2.25, 5.67, 33.73], [-2.51, 8.4, 31.76], [-3.97, 4.89, 30.95], [-3.71, 7.12, 30.12], [-0.92, 6.97, 28.03], [-5.56, 6.34, 27.15], [-2.31, 5.88, 26.43], [-5.54, 11.33, 46.43], [-7.04, 7.89, 45.68], [-6.8, 10.11, 44.78], [-4.01, 9.89, 42.68], [-8.48, 9.39, 41.85], [-5.23, 8.65, 41.03], [-5.49, 11.39, 39.05], [-6.99, 7.9, 38.21], [-6.73, 10.15, 37.38], [-4.0, 9.89, 35.41], [-8.48, 9.39, 34.56], [-5.23, 8.65, 33.73], [-5.49, 11.39, 31.76], [-6.97, 7.89, 30.91], [-6.73, 10.14, 30.12], [-4.02, 9.8, 28.08], [-8.46, 9.27, 27.26], [-5.37, 8.62, 26.49]], "relaxed_positions_A": [[-9.19, 11.36, 7.33], [-11.29, 12.93, 8.16], [-7.47, 14.89, 9.46], [-9.34, 13.03, 9.47], [-9.37, 11.13, 10.75], [-11.14, 13.12, 11.63], [-9.32, 11.19, 13.51], [-11.19, 13.05, 14.36], [-11.19, 11.19, 15.65], [-9.32, 13.05, 15.65], [-9.32, 11.19, 16.95], [-11.19, 13.05, 17.8], [-9.29, 11.34, 19.69], [-11.12, 13.07, 20.55], [-11.19, 11.19, 21.84], [-9.33, 13.05, 21.87], [-9.36, 11.11, 23.13], [-11.46, 13.0, 23.92], [-9.19, 15.09, 7.33], [-11.29, 16.66, 8.16], [-11.2, 14.89, 9.46], [-9.34, 16.76, 9.47], [-9.37, 14.86, 10.75], [-11.14, 16.85, 11.63], [-9.32, 14.92, 13.51], [-11.19, 16.78, 14.36], [-11.19, 14.92, 15.65], [-13.05, 13.05, 15.65], [-9.32, 14.92, 16.95], [-11.19, 16.78, 17.8], [-9.34, 14.76, 19.69], [-11.27, 16.78, 20.56], [-11.19, 14.92, 21.86], [-13.05, 13.06, 21.81], [-9.32, 15.02, 23.16], [-10.86, 16.77, 23.99], [-5.46, 7.63, 7.33], [-7.56, 9.2, 8.16], [-3.74, 11.16, 9.46], [-5.61, 9.3, 9.47], [-5.64, 7.4, 10.75], [-7.41, 9.4, 11.63], [-5.59, 7.46, 13.51], [-7.46, 9.32, 14.36], [-7.46, 7.46, 15.65], [-5.59, 9.32, 15.65], [-5.59, 7.46, 16.95], [-7.46, 9.32, 17.8], [-5.58, 7.62, 19.7], [-7.39, 9.34, 20.57], [-3.74, 11.19, 21.85], [-5.6, 9.33, 21.88], [-5.62, 7.38, 23.15], [-7.7, 9.24, 23.94], [-5.46, 11.36, 7.33], [-7.56, 12.93, 8.16], [-7.47, 11.16, 9.46], [-5.61, 13.03, 9.47], [-5.64, 11.13, 10.75], [-7.41, 13.12, 11.63], [-5.59, 11.19, 13.51], [-7.46, 13.05, 14.36], [-7.46, 11.19, 15.65], [-5.59, 13.05, 15.65], [-5.59, 11.19, 16.95], [-7.46, 13.05, 17.8], [-5.61, 11.03, 19.7], [-7.54, 13.05, 20.55], [-7.46, 11.2, 21.87], [-9.33, 9.33, 21.82], [-5.58, 11.29, 23.16], [-7.17, 13.14, 23.97], [-1.73, 3.9, 7.33], [-3.83, 5.47, 8.16], [-0.02, 7.44, 9.46], [-1.88, 5.58, 9.47], [-1.91, 3.67, 10.75], [-3.68, 5.67, 11.63], [-1.86, 3.73, 13.51], [-3.73, 5.59, 14.36], [-3.73, 3.73, 15.65], [-1.86, 5.59, 15.65], [-1.86, 3.73, 16.95], [-3.73, 5.59, 17.8], [-1.86, 3.9, 19.7], [-3.66, 5.6, 20.57], [-0.01, 7.46, 21.87], [-1.87, 5.59, 21.89], [-1.88, 3.64, 23.15], [-4.03, 5.54, 23.98], [-1.73, 7.63, 7.33], [-3.83, 9.2, 8.16], [-3.74, 7.44, 9.46], [-1.88, 9.3, 9.47], [-1.91, 7.4, 10.75], [-3.68, 9.4, 11.63], [-1.86, 7.46, 13.51], [-3.73, 9.32, 14.36], [-3.73, 7.46, 15.65], [-5.59, 5.59, 15.65], [-1.86, 7.46, 16.95], [-3.73, 9.32, 17.8], [-1.88, 7.29, 19.7], [-3.81, 9.32, 20.56], [-3.73, 7.46, 21.86], [-5.59, 5.6, 21.81], [-1.87, 7.57, 23.15], [-3.43, 9.39, 23.94], [-12.91, 15.09, 7.33], [-0.1, 1.75, 8.16], [-11.2, 18.62, 9.46], [1.84, 1.85, 9.47], [-13.1, 14.86, 10.75], [0.05, 1.94, 11.63], [-13.05, 14.92, 13.51], [0.0, 1.86, 14.36], [0.0, 0.0, 15.65], [1.86, 1.86, 15.65], [-13.05, 14.92, 16.95], [0.0, 1.86, 17.8], [-13.04, 15.07, 19.69], [0.07, 1.87, 20.56], [-14.92, 14.92, 21.86], [-13.06, 16.78, 21.88], [-13.07, 14.83, 23.14], [-0.32, 1.83, 23.96], [2.0, 3.9, 7.33], [-0.1, 5.47, 8.16], [-0.02, 3.71, 9.46], [1.84, 5.58, 9.47], [1.82, 3.67, 10.75], [0.05, 5.67, 11.63], [1.86, 3.73, 13.51], [0.0, 5.59, 14.36], [0.0, 3.73, 15.65], [1.86, 5.59, 15.65], [1.86, 3.73, 16.95], [0.0, 5.59, 17.8], [1.84, 3.57, 19.7], [-0.08, 5.59, 20.57], [-0.01, 3.73, 21.86], [-1.87, 1.87, 21.81], [1.86, 3.84, 23.16], [0.32, 5.55, 23.96], [-8.5, 14.33, 46.31], [-10.01, 10.89, 45.56], [-9.76, 13.11, 44.66], [-6.97, 12.88, 42.57], [-11.45, 12.39, 41.74], [-8.2, 11.65, 40.91], [-8.45, 14.38, 38.94], [-9.96, 10.9, 38.09], [-9.69, 13.14, 37.26], [-6.96, 12.89, 35.29], [-11.45, 12.39, 34.44], [-8.2, 11.65, 33.62], [-8.45, 14.38, 31.64], [-9.94, 10.89, 30.8], [-9.71, 13.15, 30.0], [-6.99, 12.87, 28.06], [-11.36, 12.35, 27.21], [-8.07, 11.5, 26.4], [-11.48, 17.31, 46.31], [-12.99, 13.87, 45.56], [-12.75, 16.09, 44.66], [-9.95, 15.87, 42.57], [-14.43, 15.37, 41.74], [-11.18, 14.64, 40.91], [-11.44, 17.37, 38.94], [-12.94, 13.88, 38.09], [-12.67, 16.13, 37.26], [-9.94, 15.87, 35.29], [-14.43, 15.37, 34.44], [-11.18, 14.64, 33.62], [-11.44, 17.37, 31.64], [-12.91, 13.87, 30.81], [-12.67, 16.12, 29.99], [-9.91, 15.89, 28.0], [-14.34, 15.41, 27.12], [-11.04, 14.56, 26.36], [0.45, 5.38, 46.31], [-1.06, 1.94, 45.56], [-0.81, 4.16, 44.66], [1.98, 3.93, 42.57], [-2.5, 3.44, 41.74], [0.75, 2.7, 40.91], [0.5, 5.43, 38.94], [-1.01, 1.95, 38.09], [-0.74, 4.19, 37.26], [1.99, 3.94, 35.29], [-2.5, 3.44, 34.44], [0.75, 2.7, 33.62], [0.5, 5.43, 31.64], [-0.97, 1.93, 30.83], [-0.73, 4.17, 29.99], [2.07, 3.97, 28.01], [-2.51, 3.5, 27.07], [0.81, 2.76, 26.38], [-2.53, 8.36, 46.31], [-4.04, 4.92, 45.56], [-3.8, 7.15, 44.66], [-1.0, 6.92, 42.57], [-5.48, 6.42, 41.74], [-2.23, 5.69, 40.91], [-2.49, 8.42, 38.94], [-3.99, 4.93, 38.09], [-3.72, 7.18, 37.26], [-1.0, 6.92, 35.29], [-5.48, 6.42, 34.44], [-2.23, 5.69, 33.62], [-2.49, 8.42, 31.64], [-3.95, 4.9, 30.84], [-3.72, 7.15, 30.0], [-0.98, 6.93, 28.02], [-5.53, 6.37, 27.23], [-2.33, 5.79, 26.41], [-5.52, 11.34, 46.31], [-7.02, 7.91, 45.56], [-6.78, 10.13, 44.66], [-3.99, 9.9, 42.57], [-8.47, 9.41, 41.74], [-5.21, 8.67, 40.91], [-5.47, 11.4, 38.94], [-6.97, 7.92, 38.09], [-6.71, 10.16, 37.26], [-3.98, 9.91, 35.29], [-8.47, 9.41, 34.44], [-5.21, 8.67, 33.62], [-5.47, 11.4, 31.64], [-6.94, 7.89, 30.82], [-6.73, 10.16, 30.01], [-4.04, 9.87, 28.12], [-8.44, 9.32, 27.28], [-5.3, 8.63, 26.51]], "largest_force_eV_per_A": 0.078}, "notes_on_the_results": {"warnings": ["The comparison with measurements had no search of the whole zone, and took every spin–orbit shift from r²SCAN, so it doesn't test how the edges of BiOF are found here."]}, "run_times": ["structure search with the learned potential PET-MAD and D3 (234 atoms): 894 s on 16 vCPUs (AMD EPYC).", "r²SCAN+rVV10 potentials and edges of a bulk crystal in our DFT code, 2 runs (3 to 6 atoms): 4 to 14 s each on 16 vCPUs (AMD EPYC, Intel Xeon).", "HSE06 band edges of a bulk crystal in our DFT code, 2 runs (3 to 6 atoms): 6 to 12 s each on 16 vCPUs (AMD EPYC).", "r²SCAN+rVV10 relaxation of a slab in our DFT code (234 atoms): 801 s on 60 vCPUs (Intel Xeon).", "r²SCAN+rVV10 single point of a slab in our DFT code (234 atoms): 265 s on 60 vCPUs (Intel Xeon).", "r²SCAN+rVV10 relaxation of a slab in our DFT code, 2 runs (90 to 144 atoms): 384 to 648 s each on 16 vCPUs (AMD EPYC, Intel Xeon).", "r²SCAN+rVV10 single point of a slab in our DFT code, 2 runs (90 to 144 atoms): 70 to 119 s each on 16 vCPUs (AMD EPYC).", "HSE06 band edges of BiOF, at listed points and over the zone, in our DFT code (6 atoms): 12 s on 16 vCPUs (AMD EPYC).", "HSE06 band edges of BiOF over the zone, without and with spin–orbit coupling, each started from r²SCAN, in our DFT code (6 atoms): 38 s on 16 vCPUs (Intel Xeon).", "HSE06 band edges of Se, at listed points and over the zone, in our DFT code (3 atoms): 19 s on 16 vCPUs (AMD EPYC)."]}